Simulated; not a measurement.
{"material": "P6₃mc MgTe(11-20) on Pnma SrV₂O₆(101)", "family": "junctions of semiconductors and insulators", "design": {"substrate": "SrV2O6", "film": "MgTe", "fit": 1}, "method": "One abrupt interface between two stoichiometric slabs in vacuum, at 0 K, with the film strained to the substrate. Indices are on the axes of each space group's standard setting. Each crystal was relaxed beforehand in r²SCAN+rVV10 in VASP. The learned potential PET-MAD ranked its faces and endings, and with D3 chose the arrangement, and but for magnetic metals and some other magnets set the film's thinning and inner displacements and each slab's far face, which DFT holds as they are. r²SCAN+rVV10 in our DFT code (PAW, 480 eV, dipole correction) relaxed up to 6 Å on each side of the interface, and the same atoms of each slab alone, for up to three pairs of endings. The values are those of the pair with the highest work of separation less the cost of its two cuts, which is the potential's less what the bare slabs gain in DFT. Band edges are those of the unstrained bulk crystals in HSE06, plus any spin–orbit shift from r²SCAN in VASP, lined up by the atoms' potentials in each slab's middle, and followed to the interface along any field there.", "check_against_measurements": {"summary": "The valence offsets were compared with published measurements on 103 pairs, whatever face was measured, and the conduction offsets on 40, many of them derived from measured gaps. They were 0.91 and 0.93 eV off (root mean square). Half of the valence offsets were within 0.38 eV, but 19 missed by over 1 eV, and the worst by 3.9 eV. Sorted afterwards, those with a face that is said to be made neutral by a partly filled plane, or with a warning of a field, did no better than predicting no change, and those with a gap of over 6 eV were about 1.2 eV off. The work and the dipole are unchecked. About a fifth of the library was added after this comparison: most of its magnets, ordered alloys and semimetals, every crystal of over 24 atoms, and those with Pr, Nd or a noble gas.", "properties": {"valence offset": {"bar": "missed, with a mean error in a change of 0.92 eV, against a bar of 0.35 and 1.76 for predicting no change", "least_change_taken_as_resolved": "0.95 eV"}, "conduction offset": {"bar": "missed, with a mean error in a change of 0.70 eV, against a bar of 0.35 and 1.42 for predicting no change", "least_change_taken_as_resolved": "0.95 eV"}}}, "warnings": ["Only those faces of SrV₂O₆ that have small cells were tried, so it may have one of lower energy.", "Nothing tests how far the two crystals would react in time, or whether this interface could be grown. Other faces, endings or oxygen contents can give very different values."], "caution": "Some of these results are doubtful; see the notes after them.", "substrate": {"formula": "SrV2O6", "space_group": "Pnma", "lattice_lengths_A": [9.663, 3.646, 12.536], "face": "(101)", "cells_in_the_ending": 1, "outer_planes_before_relaxing": "SrO, O at 0.7 Å, O at 1.0 Å, V at 1.4 Å (the cut goes through a plane of Sr₂O₂, and leaves it partly filled, with SrO)", "on_the_relaxed_bare_face": "each element's outermost atom lies at a depth of 0.0 Å for O, 0.7 Å for Sr and 1.1 Å for V", "hse06_gap_eV": 4.21, "r2scan_rvv10_gap_without_spin_orbit_coupling_eV": 2.97, "spin_orbit_coupling_included": true, "bare_ionisation_energy_eV": 7.74, "bare_electron_affinity_eV": 3.53}, "film": {"formula": "MgTe", "space_group": "P6_3mc", "lattice_lengths_A": [4.554, 4.554, 7.436], "face": "(11-20)", "cells_in_the_ending": 1, "outer_planes_before_relaxing": "Mg₂Te₂, Mg₂Te₂ at 2.3 Å", "on_the_relaxed_bare_face": "each element's outermost atom lies at a depth of 0.0 Å for Te and 0.7 Å for Mg", "note": "The lattice lengths are the unstrained crystal's, and the bare levels the strained film's.", "hse06_gap_eV": 3.11, "r2scan_rvv10_gap_without_spin_orbit_coupling_eV": 3.15, "spin_orbit_coupling_included": true, "bare_ionisation_energy_eV": 6.17, "bare_electron_affinity_eV": 3.05}, "fit": "2 cells of MgTe(11-20) on 2 of SrV₂O₆(101), with [0001] along [010], in 115.4 Å² and 280 atoms; the film is strained by +0.3% and −1.9% in the plane and +0.8% along its normal", "values": {"valence_offset_eV": 3.48, "conduction_offset_eV": 2.38, "work_of_separation_J_per_m2": 0.67, "shortest_distance_across_A": 2.0, "interface_dipole_eV": 1.91, "alignment": "staggered (type II), with the lower conduction edge in SrV₂O₆ and the higher valence edge in MgTe"}, "standard_errors": {"valence_offset_eV": 0.07, "conduction_offset_eV": 0.07, "interface_dipole_eV": 0.07}, "definitions": {"valence_offset_eV": "The film's valence edge less the substrate's.", "conduction_offset_eV": "The film's conduction edge less the substrate's.", "work_of_separation_J_per_m2": "The energy to part the interface into two relaxed slabs, with the film still strained.", "shortest_distance_across_A": "The shortest distance between an atom of the substrate and one of the film.", "interface_dipole_eV": "How far joining raises the film's levels against the substrate's, from where a common vacuum level puts them.", "standard_errors": "Rough allowances for tied endings, a field in a slab, charge in r²SCAN's bands or a semimetal's gap on the k-mesh. They aren't statistical, and leave out the method's own error."}, "search": ["the learned potential PET-MAD, with D3's dispersion, relaxed 32 placings, and has a work of separation of 0.86 J/m² for this one", "SrV₂O₆ ends, before relaxing and in one cell of its face, in SrO, O at 0.7 Å, O at 1.0 Å, V at 1.4 Å (the cut goes through a plane of Sr₂O₂, and leaves it partly filled, with SrO)", "MgTe ends, before relaxing and in one cell of its face, in Mg₂Te₂, Mg₂Te₂ at 2.3 Å"], "other_endings": [], "bonding": "shortest distance across 2.00 Å (Mg–O, the film's atom first); contacts within 1.17 times their covalent radii and 0.7 Å of both atoms' shortest: Mg–O 5.2 per nm² at 2.00–2.09 Å, Te–Sr 4.3 per nm² at 3.38–3.85 Å", "structure": {"cell_A": [[7.292, 0.0, 0.0], [0.0, 15.828, 0.0], [0.0, 0.0, 53.76]], "symbols": "Sr O O O V O O O Sr O V V O V O O O O O O O O V O V V O Sr O O O V O O Sr O O Sr O O V O O O Sr O V V O V O O O O O O O O V O V V O Sr O O O V O O Sr O O Sr O O V O O O Sr O V V O V O O O O O O O O V O V V O Sr O O O V O O O Sr Sr O O O V O O O Sr O V V O V O O O O O O O O V O V V O Sr O O O V O O Sr O O Sr O O V O O O Sr O V V O V O O O O O O O O V O V V O Sr O O O V O O Sr O O Sr O O V O O O Sr O V V O V O O O O O O O O V O V V O Sr O O O V O O O Sr Mg Mg Te Te Mg Mg Te Te Mg Mg Te Te Mg Mg Te Te Mg Mg Te Te Mg Mg Te Te Mg Mg Te Te Mg Mg Te Te Mg Mg Te Te Mg Mg Te Te Mg Mg Te Te Mg Mg Te Te Mg Mg Te Te Mg Mg Te Te Mg Mg Te Te Mg Mg Te Te", "substrate_atoms": 216, "positions_from_the_learned_potential_A": [[2.73, 3.74, 7.36], [2.74, 6.3, 6.63], [2.73, 9.0, 7.07], [2.73, 1.39, 7.32], [2.73, 7.49, 7.75], [0.91, 4.74, 8.35], [2.74, 14.71, 8.29], [0.91, 7.49, 8.36], [0.91, 10.28, 8.47], [2.73, 12.02, 8.44], [2.73, 1.05, 8.95], [2.73, 13.46, 9.32], [0.91, 0.64, 9.35], [0.92, 5.83, 9.6], [2.73, 6.33, 9.54], [2.73, 9.0, 9.84], [2.74, 2.61, 9.56], [0.91, 13.57, 9.89], [2.73, 15.83, 10.8], [0.91, 4.86, 10.95], [0.92, 10.92, 10.88], [0.91, 7.53, 11.22], [2.73, 8.15, 11.26], [2.74, 12.9, 11.32], [0.91, 0.15, 11.32], [0.91, 12.4, 11.52], [0.91, 1.62, 12.08], [2.73, 3.46, 12.23], [2.73, 6.34, 12.33], [0.91, 14.77, 12.48], [2.73, 9.21, 12.5], [0.91, 6.28, 12.88], [0.91, 12.19, 13.2], [0.91, 4.71, 13.54], [2.73, 13.78, 14.08], [0.91, 7.3, 14.14], [2.73, 0.47, 14.18], [0.91, 9.82, 14.24], [2.73, 3.05, 14.78], [2.73, 11.41, 15.12], [2.73, 1.49, 15.44], [0.91, 14.38, 15.82], [2.73, 8.83, 15.84], [0.91, 1.43, 15.99], [0.91, 4.31, 16.09], [2.73, 6.15, 16.24], [2.73, 11.17, 16.8], [2.73, 7.61, 17.0], [0.91, 10.65, 17.0], [0.91, 15.49, 17.05], [2.73, 0.24, 17.06], [2.73, 3.01, 17.46], [2.73, 12.65, 17.46], [0.91, 7.77, 17.55], [2.73, 9.92, 18.42], [0.91, 5.05, 18.51], [0.91, 14.68, 18.51], [0.91, 1.63, 18.92], [2.73, 2.21, 18.93], [2.73, 7.05, 18.97], [0.91, 10.08, 18.98], [0.91, 6.52, 19.18], [0.91, 11.55, 19.74], [2.73, 13.39, 19.88], [2.73, 0.44, 19.98], [0.91, 8.87, 20.13], [2.73, 3.31, 20.15], [0.91, 0.38, 20.54], [0.91, 6.29, 20.85], [0.91, 14.64, 21.19], [2.73, 7.88, 21.74], [0.91, 1.4, 21.79], [2.73, 10.4, 21.83], [0.91, 3.92, 21.89], [2.73, 12.98, 22.43], [2.73, 5.51, 22.77], [2.73, 11.42, 23.09], [0.91, 8.49, 23.47], [2.73, 2.93, 23.5], [0.91, 11.36, 23.65], [0.91, 14.24, 23.75], [2.72, 0.23, 23.9], [2.73, 5.29, 24.45], [2.73, 1.71, 24.63], [0.9, 4.76, 24.69], [0.91, 9.61, 24.65], [2.74, 10.18, 24.72], [2.75, 12.97, 25.11], [2.73, 6.76, 25.12], [0.91, 1.86, 25.2], [2.73, 4.08, 26.09], [0.9, 14.97, 26.33], [0.89, 8.89, 26.17], [0.93, 11.74, 26.64], [2.78, 12.14, 26.53], [2.72, 1.11, 26.64], [0.92, 4.24, 26.68], [0.88, 0.69, 26.83], [0.96, 5.7, 27.47], [2.74, 7.52, 27.51], [2.75, 10.23, 27.5], [1.01, 3.05, 27.84], [2.94, 13.25, 27.76], [0.95, 10.28, 28.09], [0.58, 0.5, 28.5], [0.76, 8.77, 28.74], [1.28, 11.33, 29.36], [0.94, 13.93, 28.9], [6.37, 3.74, 7.36], [6.38, 6.3, 6.63], [6.38, 9.0, 7.07], [6.38, 1.39, 7.32], [6.38, 7.49, 7.75], [4.55, 4.74, 8.35], [6.38, 14.71, 8.29], [4.56, 7.49, 8.36], [4.56, 10.28, 8.47], [6.38, 12.02, 8.44], [6.38, 1.05, 8.95], [6.38, 13.46, 9.32], [4.56, 0.64, 9.35], [4.56, 5.83, 9.6], [6.38, 6.33, 9.54], [6.38, 9.0, 9.84], [6.38, 2.61, 9.56], [4.56, 13.57, 9.89], [6.38, 15.83, 10.8], [4.55, 4.86, 10.95], [4.56, 10.92, 10.88], [4.56, 7.53, 11.22], [6.38, 8.15, 11.26], [6.38, 12.9, 11.32], [4.56, 0.15, 11.32], [4.56, 12.4, 11.52], [4.56, 1.62, 12.08], [6.38, 3.46, 12.23], [6.38, 6.34, 12.33], [4.56, 14.77, 12.48], [6.38, 9.21, 12.5], [4.56, 6.28, 12.88], [4.56, 12.19, 13.2], [4.56, 4.71, 13.54], [6.38, 13.78, 14.08], [4.56, 7.3, 14.14], [6.38, 0.47, 14.18], [4.56, 9.82, 14.24], [6.38, 3.05, 14.78], [6.38, 11.41, 15.12], [6.38, 1.49, 15.44], [4.56, 14.38, 15.82], [6.38, 8.83, 15.84], [4.56, 1.43, 15.99], [4.56, 4.31, 16.09], [6.38, 6.15, 16.24], [6.38, 11.17, 16.8], [6.38, 7.61, 17.0], [4.56, 10.65, 17.0], [4.56, 15.49, 17.05], [6.38, 0.24, 17.06], [6.38, 3.01, 17.46], [6.38, 12.65, 17.46], [4.56, 7.77, 17.55], [6.38, 9.92, 18.42], [4.56, 5.05, 18.51], [4.56, 14.68, 18.51], [4.56, 1.63, 18.92], [6.38, 2.21, 18.93], [6.38, 7.05, 18.97], [4.56, 10.08, 18.98], [4.56, 6.52, 19.18], [4.56, 11.55, 19.74], [6.38, 13.39, 19.88], [6.38, 0.44, 19.98], [4.56, 8.87, 20.13], [6.38, 3.31, 20.15], [4.56, 0.38, 20.54], [4.56, 6.29, 20.85], [4.56, 14.64, 21.19], [6.38, 7.88, 21.74], [4.56, 1.4, 21.79], [6.38, 10.4, 21.83], [4.56, 3.92, 21.89], [6.38, 12.98, 22.43], [6.38, 5.51, 22.77], [6.38, 11.42, 23.09], [4.56, 8.49, 23.47], [6.38, 2.93, 23.5], [4.56, 11.36, 23.65], [4.56, 14.24, 23.75], [6.38, 0.22, 23.85], [6.38, 5.27, 24.43], [6.36, 1.68, 24.6], [4.56, 4.76, 24.7], [4.57, 9.6, 24.68], [6.38, 10.18, 24.7], [6.38, 12.97, 25.11], [6.39, 6.77, 25.04], [4.53, 1.87, 25.19], [6.38, 4.12, 26.18], [4.56, 15.04, 26.14], [4.59, 8.82, 26.19], [4.57, 11.52, 26.47], [6.35, 12.18, 26.57], [6.36, 1.19, 26.5], [4.54, 4.22, 26.68], [4.56, 0.65, 26.83], [4.51, 5.66, 27.49], [6.39, 7.44, 27.34], [6.41, 10.51, 27.65], [4.45, 2.98, 27.8], [6.2, 13.3, 27.8], [4.56, 10.27, 28.07], [4.8, 0.34, 28.5], [4.85, 8.78, 28.91], [4.3, 11.35, 29.25], [4.58, 13.87, 29.59], [4.99, 13.0, 46.4], [1.34, 6.82, 46.41], [2.46, 12.37, 47.13], [6.11, 7.45, 47.13], [5.36, 8.57, 44.72], [1.72, 11.25, 44.72], [2.56, 8.57, 44.65], [6.21, 11.25, 44.65], [5.32, 12.54, 42.36], [1.67, 7.27, 42.36], [2.55, 12.54, 42.36], [6.19, 7.27, 42.36], [5.32, 8.58, 40.06], [1.67, 11.23, 40.06], [2.55, 8.59, 40.06], [6.19, 11.23, 40.06], [5.32, 12.54, 37.77], [1.67, 7.27, 37.77], [2.55, 12.54, 37.77], [6.19, 7.27, 37.77], [5.32, 8.49, 35.36], [1.72, 11.21, 35.42], [2.55, 8.56, 35.51], [6.25, 11.13, 35.64], [5.34, 12.79, 33.62], [1.64, 6.92, 33.37], [2.6, 12.61, 33.16], [6.18, 7.25, 33.06], [5.16, 8.97, 30.95], [1.61, 10.77, 31.26], [2.58, 8.26, 31.21], [6.3, 11.48, 31.46], [4.99, 5.09, 46.4], [1.34, 14.73, 46.41], [2.46, 4.46, 47.13], [6.11, 15.36, 47.13], [5.36, 0.65, 44.72], [1.72, 3.34, 44.72], [2.56, 0.65, 44.65], [6.21, 3.33, 44.65], [5.32, 4.63, 42.36], [1.67, 15.19, 42.36], [2.55, 4.63, 42.36], [6.19, 15.18, 42.36], [5.32, 0.67, 40.06], [1.67, 3.31, 40.06], [2.55, 0.67, 40.06], [6.19, 3.31, 40.06], [5.32, 4.63, 37.77], [1.67, 15.19, 37.77], [2.55, 4.63, 37.77], [6.19, 15.18, 37.77], [5.38, 0.71, 35.35], [1.72, 3.33, 35.38], [2.59, 0.67, 35.55], [6.22, 3.35, 35.5], [5.21, 4.59, 33.15], [1.57, 15.25, 33.29], [2.49, 4.34, 32.99], [6.14, 15.33, 32.98], [4.59, 2.01, 29.55], [0.86, 2.12, 29.6], [2.66, 0.44, 30.95], [6.31, 3.62, 30.8]], "relaxed_positions_A": [[2.73, 3.74, 7.36], [2.74, 6.3, 6.63], [2.73, 9.0, 7.07], [2.73, 1.39, 7.32], [2.73, 7.49, 7.75], [0.91, 4.74, 8.35], [2.74, 14.71, 8.29], [0.91, 7.49, 8.36], [0.91, 10.28, 8.47], [2.73, 12.02, 8.44], [2.73, 1.05, 8.95], [2.73, 13.46, 9.32], [0.91, 0.64, 9.35], [0.92, 5.83, 9.6], [2.73, 6.33, 9.54], [2.73, 9.0, 9.84], [2.74, 2.61, 9.56], [0.91, 13.57, 9.89], [2.73, 15.83, 10.8], [0.91, 4.86, 10.95], [0.92, 10.92, 10.88], [0.91, 7.53, 11.22], [2.73, 8.15, 11.26], [2.74, 12.9, 11.32], [0.91, 0.15, 11.32], [0.91, 12.4, 11.52], [0.91, 1.62, 12.08], [2.73, 3.46, 12.23], [2.73, 6.34, 12.33], [0.91, 14.77, 12.48], [2.73, 9.21, 12.5], [0.91, 6.28, 12.88], [0.91, 12.19, 13.2], [0.91, 4.71, 13.54], [2.73, 13.78, 14.08], [0.91, 7.3, 14.14], [2.73, 0.47, 14.18], [0.91, 9.82, 14.24], [2.73, 3.05, 14.78], [2.73, 11.41, 15.12], [2.73, 1.49, 15.44], [0.91, 14.38, 15.82], [2.73, 8.83, 15.84], [0.91, 1.43, 15.99], [0.91, 4.31, 16.09], [2.73, 6.15, 16.24], [2.73, 11.17, 16.8], [2.73, 7.61, 17.0], [0.91, 10.65, 17.0], [0.91, 15.49, 17.05], [2.73, 0.24, 17.06], [2.73, 3.01, 17.46], [2.73, 12.65, 17.46], [0.91, 7.77, 17.55], [2.73, 9.92, 18.42], [0.91, 5.05, 18.51], [0.91, 14.68, 18.51], [0.91, 1.63, 18.92], [2.73, 2.21, 18.93], [2.73, 7.05, 18.97], [0.91, 10.08, 18.98], [0.91, 6.52, 19.18], [0.91, 11.55, 19.74], [2.73, 13.39, 19.88], [2.73, 0.44, 19.98], [0.91, 8.87, 20.13], [2.73, 3.31, 20.15], [0.91, 0.38, 20.54], [0.91, 6.29, 20.85], [0.91, 14.64, 21.19], [2.73, 7.88, 21.74], [0.91, 1.4, 21.79], [2.73, 10.4, 21.83], [0.91, 3.92, 21.89], [2.73, 12.98, 22.43], [2.73, 5.51, 22.77], [2.73, 11.42, 23.09], [0.91, 8.49, 23.47], [2.73, 2.93, 23.5], [0.91, 11.36, 23.65], [0.91, 14.24, 23.75], [2.72, 0.24, 23.87], [2.73, 5.29, 24.45], [2.73, 1.7, 24.63], [0.91, 4.77, 24.67], [0.91, 9.6, 24.66], [2.74, 10.17, 24.71], [2.75, 12.97, 25.1], [2.73, 6.76, 25.13], [0.91, 1.86, 25.19], [2.73, 4.05, 26.05], [0.9, 14.97, 26.3], [0.88, 8.86, 26.16], [0.94, 11.76, 26.65], [2.78, 12.15, 26.53], [2.72, 1.1, 26.63], [0.93, 4.22, 26.65], [0.88, 0.68, 26.83], [0.98, 5.67, 27.43], [2.75, 7.53, 27.56], [2.75, 10.23, 27.48], [1.0, 3.03, 27.81], [2.94, 13.26, 27.76], [0.95, 10.29, 28.09], [0.59, 0.49, 28.49], [0.78, 8.77, 28.72], [1.29, 11.31, 29.38], [0.94, 13.91, 28.94], [6.37, 3.74, 7.36], [6.38, 6.3, 6.63], [6.38, 9.0, 7.07], [6.38, 1.39, 7.32], [6.38, 7.49, 7.75], [4.55, 4.74, 8.35], [6.38, 14.71, 8.29], [4.56, 7.49, 8.36], [4.56, 10.28, 8.47], [6.38, 12.02, 8.44], [6.38, 1.05, 8.95], [6.38, 13.46, 9.32], [4.56, 0.64, 9.35], [4.56, 5.83, 9.6], [6.38, 6.33, 9.54], [6.38, 9.0, 9.84], [6.38, 2.61, 9.56], [4.56, 13.57, 9.89], [6.38, 15.83, 10.8], [4.55, 4.86, 10.95], [4.56, 10.92, 10.88], [4.56, 7.53, 11.22], [6.38, 8.15, 11.26], [6.38, 12.9, 11.32], [4.56, 0.15, 11.32], [4.56, 12.4, 11.52], [4.56, 1.62, 12.08], [6.38, 3.46, 12.23], [6.38, 6.34, 12.33], [4.56, 14.77, 12.48], [6.38, 9.21, 12.5], [4.56, 6.28, 12.88], [4.56, 12.19, 13.2], [4.56, 4.71, 13.54], [6.38, 13.78, 14.08], [4.56, 7.3, 14.14], [6.38, 0.47, 14.18], [4.56, 9.82, 14.24], [6.38, 3.05, 14.78], [6.38, 11.41, 15.12], [6.38, 1.49, 15.44], [4.56, 14.38, 15.82], [6.38, 8.83, 15.84], [4.56, 1.43, 15.99], [4.56, 4.31, 16.09], [6.38, 6.15, 16.24], [6.38, 11.17, 16.8], [6.38, 7.61, 17.0], [4.56, 10.65, 17.0], [4.56, 15.49, 17.05], [6.38, 0.24, 17.06], [6.38, 3.01, 17.46], [6.38, 12.65, 17.46], [4.56, 7.77, 17.55], [6.38, 9.92, 18.42], [4.56, 5.05, 18.51], [4.56, 14.68, 18.51], [4.56, 1.63, 18.92], [6.38, 2.21, 18.93], [6.38, 7.05, 18.97], [4.56, 10.08, 18.98], [4.56, 6.52, 19.18], [4.56, 11.55, 19.74], [6.38, 13.39, 19.88], [6.38, 0.44, 19.98], [4.56, 8.87, 20.13], [6.38, 3.31, 20.15], [4.56, 0.38, 20.54], [4.56, 6.29, 20.85], [4.56, 14.64, 21.19], [6.38, 7.88, 21.74], [4.56, 1.4, 21.79], [6.38, 10.4, 21.83], [4.56, 3.92, 21.89], [6.38, 12.98, 22.43], [6.38, 5.51, 22.77], [6.38, 11.42, 23.09], [4.56, 8.49, 23.47], [6.38, 2.93, 23.5], [4.56, 11.36, 23.65], [4.56, 14.24, 23.75], [6.38, 0.22, 23.83], [6.38, 5.28, 24.44], [6.36, 1.67, 24.6], [4.56, 4.77, 24.67], [4.57, 9.59, 24.69], [6.38, 10.17, 24.69], [6.39, 12.96, 25.1], [6.39, 6.77, 25.08], [4.54, 1.87, 25.17], [6.38, 4.11, 26.15], [4.57, 15.03, 26.13], [4.61, 8.8, 26.18], [4.57, 11.52, 26.46], [6.35, 12.21, 26.58], [6.36, 1.19, 26.49], [4.54, 4.19, 26.65], [4.56, 0.64, 26.84], [4.49, 5.63, 27.46], [6.39, 7.38, 27.46], [6.41, 10.53, 27.65], [4.46, 2.96, 27.78], [6.19, 13.32, 27.8], [4.56, 10.27, 28.07], [4.79, 0.33, 28.5], [4.84, 8.77, 28.9], [4.3, 11.34, 29.25], [4.58, 13.86, 29.68], [4.96, 13.0, 46.4], [1.31, 6.81, 46.4], [2.43, 12.37, 47.13], [6.08, 7.44, 47.13], [5.33, 8.56, 44.72], [1.69, 11.24, 44.72], [2.53, 8.56, 44.64], [6.18, 11.24, 44.64], [5.29, 12.53, 42.35], [1.65, 7.26, 42.35], [2.52, 12.54, 42.35], [6.16, 7.26, 42.35], [5.29, 8.58, 40.06], [1.65, 11.22, 40.06], [2.52, 8.58, 40.06], [6.16, 11.22, 40.06], [5.29, 12.53, 37.76], [1.65, 7.26, 37.77], [2.52, 12.54, 37.76], [6.16, 7.26, 37.76], [5.29, 8.5, 35.41], [1.7, 11.23, 35.45], [2.51, 8.56, 35.47], [6.21, 11.15, 35.6], [5.34, 12.81, 33.6], [1.62, 6.9, 33.39], [2.58, 12.62, 33.1], [6.14, 7.26, 33.07], [5.11, 8.91, 30.97], [1.6, 10.71, 31.29], [2.5, 8.15, 31.12], [6.25, 11.43, 31.42], [4.96, 5.08, 46.4], [1.31, 14.72, 46.4], [2.43, 4.45, 47.13], [6.08, 15.35, 47.13], [5.33, 0.65, 44.72], [1.69, 3.33, 44.72], [2.53, 0.65, 44.64], [6.18, 3.33, 44.64], [5.29, 4.62, 42.35], [1.65, 15.18, 42.35], [2.52, 4.62, 42.35], [6.16, 15.18, 42.35], [5.29, 0.66, 40.06], [1.65, 3.31, 40.06], [2.52, 0.67, 40.06], [6.16, 3.31, 40.06], [5.29, 4.62, 37.76], [1.65, 15.18, 37.77], [2.52, 4.62, 37.76], [6.16, 15.18, 37.76], [5.37, 0.67, 35.37], [1.7, 3.3, 35.43], [2.57, 0.64, 35.52], [6.19, 3.33, 35.45], [5.23, 4.58, 33.13], [1.52, 15.24, 33.3], [2.48, 4.32, 33.01], [6.1, 15.37, 32.88], [4.56, 2.02, 29.58], [0.8, 2.13, 29.61], [2.62, 0.48, 30.94], [6.26, 3.86, 30.61]], "largest_force_eV_per_A": 0.052}, "notes_on_the_results": {"warnings": ["The slab of SrV₂O₆ carries a field, by which its levels are put 0.45 eV lower at the interface than in its middle. The values are less sure for that.", "SrV₂O₆'s bare levels, and so the dipole, are those of its partly filled plane, and may be far from a real surface's. So may the line-up, where the crystals hardly bond.", "The joined cell has rearranged, moving an atom of Mg in MgTe by 2.0 Å, and another search could end elsewhere."]}, "run_times": ["structure search with the learned potential PET-MAD and D3 (280 atoms): 770 s on 16 vCPUs (Intel Xeon).", "r²SCAN+rVV10 potentials and edges of a bulk crystal in our DFT code, 2 runs (4 to 36 atoms): 13 to 26 s each on 16 vCPUs (AMD EPYC, Intel Xeon).", "HSE06 band edges of a bulk crystal in our DFT code (36 atoms): 17 s on 60 vCPUs (AMD EPYC).", "HSE06 band edges of a bulk crystal in our DFT code (4 atoms): 11 s on 16 vCPUs (AMD EPYC).", "r²SCAN+rVV10 relaxation of a slab in our DFT code, 3 runs (64 to 280 atoms): 43 to 3,489 s each on 16 vCPUs (Intel Xeon).", "r²SCAN+rVV10 single point of a slab in our DFT code (280 atoms): 419 s on 60 vCPUs (Intel Xeon).", "r²SCAN+rVV10 single point of a slab in our DFT code, 2 runs (64 to 216 atoms): 215 to 273 s each on 16 vCPUs (Intel Xeon)."]}